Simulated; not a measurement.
{"material": "P-3m1 SrZn₂As₂(0001) on P6₃mc CdS(0001)A", "family": "junctions of semiconductors and insulators", "design": {"substrate": "CdS", "film": "SrZn2As2", "fit": 1}, "method": "One abrupt interface between two stoichiometric slabs in vacuum, at 0 K, with the film strained to the substrate. Indices are on the axes of each space group's standard setting. Each crystal was relaxed beforehand in r²SCAN+rVV10 in VASP. The learned potential PET-MAD ranked its faces and endings, and with D3 chose the arrangement, and but for magnetic metals and some other magnets set the film's thinning and inner displacements and each slab's far face, which DFT holds as they are. r²SCAN+rVV10 in our DFT code (PAW, 480 eV, dipole correction) relaxed up to 6 Å on each side of the interface, and the same atoms of each slab alone, for up to three pairs of endings. The values are those of the pair with the highest work of separation less the cost of its two cuts, which is the potential's less what the bare slabs gain in DFT. Band edges are those of the unstrained bulk crystals in HSE06, plus any spin–orbit shift from r²SCAN in VASP, lined up by the atoms' potentials in each slab's middle, and followed to the interface along any field there.", "check_against_measurements": {"summary": "The valence offsets were compared with published measurements on 103 pairs, whatever face was measured, and the conduction offsets on 40, many of them derived from measured gaps. They were 0.91 and 0.93 eV off (root mean square). Half of the valence offsets were within 0.38 eV, but 19 missed by over 1 eV, and the worst by 3.9 eV. Sorted afterwards, those with a face that is said to be made neutral by a partly filled plane, or with a warning of a field, did no better than predicting no change, and those with a gap of over 6 eV were about 1.2 eV off. The work and the dipole are unchecked. About a fifth of the library was added after this comparison: most of its magnets, ordered alloys and semimetals, every crystal of over 24 atoms, and those with Pr, Nd or a noble gas.", "properties": {"valence offset": {"bar": "missed, with a mean error in a change of 0.92 eV, against a bar of 0.35 and 1.76 for predicting no change", "least_change_taken_as_resolved": "0.95 eV"}, "conduction offset": {"bar": "missed, with a mean error in a change of 0.70 eV, against a bar of 0.35 and 1.42 for predicting no change", "least_change_taken_as_resolved": "0.95 eV"}}}, "warnings": ["Nothing tests how far the two crystals would react in time, or whether this interface could be grown. Other faces, endings or oxygen contents can give very different values."], "caution": "Some of these results are doubtful; see the notes after them.", "substrate": {"formula": "CdS", "space_group": "P6_3mc", "lattice_lengths_A": [4.149, 4.149, 6.761], "face": "(0001)A", "cells_in_the_ending": 4, "outer_planes_before_relaxing": "Cd₃, S₄ at 0.8 Å", "on_the_relaxed_bare_face": "each element's outermost atom lies at a depth of 0.0 Å for Cd and 0.1 Å for S", "hse06_gap_eV": 2.19, "r2scan_rvv10_gap_without_spin_orbit_coupling_eV": 1.59, "spin_orbit_coupling_included": true, "bare_ionisation_energy_eV": 6.08, "bare_electron_affinity_eV": 3.89}, "film": {"formula": "SrZn2As2", "space_group": "P-3m1", "lattice_lengths_A": [4.202, 4.202, 7.247], "face": "(0001)", "cells_in_the_ending": 1, "outer_planes_before_relaxing": "Zn, As at 0.7 Å, Sr at 2.7 Å", "on_the_relaxed_bare_face": "each element's outermost atom lies at a depth of 0.0 Å for Zn, 0.4 Å for As and 2.5 Å for Sr", "note": "The lattice lengths are the unstrained crystal's, and the bare levels the strained film's.", "hse06_gap_eV": 1.09, "r2scan_rvv10_gap_without_spin_orbit_coupling_eV": 0.73, "spin_orbit_coupling_included": true, "bare_ionisation_energy_eV": 4.68, "bare_electron_affinity_eV": 3.59}, "fit": "4 cells of SrZn₂As₂(0001) on 4 of CdS(0001)A, with [1-210] along [11-20], in 59.6 Å² and 136 atoms; the film is strained by −1.3% and −1.3% in the plane and +0.9% along its normal", "values": {"valence_offset_eV": 1.72, "conduction_offset_eV": 0.62, "work_of_separation_J_per_m2": 0.92, "shortest_distance_across_A": 2.54, "interface_dipole_eV": 0.32, "alignment": "staggered (type II), with the lower conduction edge in CdS and the higher valence edge in SrZn₂As₂"}, "standard_errors": {}, "definitions": {"valence_offset_eV": "The film's valence edge less the substrate's.", "conduction_offset_eV": "The film's conduction edge less the substrate's.", "work_of_separation_J_per_m2": "The energy to part the interface into two relaxed slabs, with the film still strained.", "shortest_distance_across_A": "The shortest distance between an atom of the substrate and one of the film.", "interface_dipole_eV": "How far joining raises the film's levels against the substrate's, from where a common vacuum level puts them."}, "search": ["the learned potential PET-MAD, with D3's dispersion, relaxed 32 placings of 2 pairs of endings, and has a work of separation of 1.02 J/m² for this one", "CdS(0001)A is made neutral by a partly filled outer plane, and ends, before relaxing and in 4 cells of its face, in Cd₃, S₄ at 0.8 Å", "SrZn₂As₂ ends, before relaxing and in one cell of its face, in Zn, As at 0.7 Å, Sr at 2.7 Å"], "other_endings": ["in the same DFT with CdS ending in S, Cd₄ at 2.5 Å, which ranks 0.42 J/m² behind: valence offset +1.32 eV, conduction offset +0.22 eV, dipole −0.66 eV and work of separation 0.53 J/m², with a bare ionisation energy of 6.66 eV for CdS and Zn–S nearest across (its joined cell's furthest atom, of S, moved 2.11 Å; less sure, for a field in a slab, a rearranged joined cell and a rearranged bare slab)"], "bonding": "shortest distance across 2.54 Å (Zn–S, the film's atom first); contacts within 1.17 times their covalent radii and 0.7 Å of both atoms' shortest: Zn–S 5.0 per nm² at 2.54 Å, As–Cd 5.0 per nm² at 2.78 Å", "structure": {"cell_A": [[8.298, 0.0, 0.0], [-4.149, 7.187, 0.0], [0.0, 0.0, 64.8]], "symbols": "Cd S S S S Cd Cd Cd Cd S S S S Cd Cd Cd Cd S S S S Cd Cd Cd Cd S S S S Cd Cd Cd Cd S S S S Cd Cd Cd Cd S S S S Cd Cd Cd Cd S S S S Cd Cd Cd Zn As Sr As Zn Zn As Sr As Zn Zn As Sr As Zn Zn As Sr As Zn Zn As Sr As Zn Zn As Sr As Zn Zn As Sr As Zn Zn As Sr As Zn Zn As Sr As Zn Zn As Sr As Zn Zn As Sr As Zn Zn As Sr As Zn Zn As Sr As Zn Zn As Sr As Zn Zn As Sr As Zn Zn As Sr As Zn", "substrate_atoms": 56, "positions_from_the_learned_potential_A": [[-0.06, 2.4, 6.82], [6.32, 1.29, 8.12], [4.14, 4.8, 7.75], [1.91, 1.29, 8.12], [-0.01, 4.65, 8.12], [2.19, 5.94, 8.78], [4.1, 2.54, 8.78], [-2.22, 5.96, 8.79], [-0.03, 2.43, 9.52], [2.07, 5.99, 11.39], [4.15, 2.39, 11.39], [-2.07, 5.99, 11.4], [0.0, 2.39, 11.9], [6.22, 1.2, 12.31], [4.15, 4.79, 12.31], [2.07, 1.2, 12.31], [-0.0, 4.79, 12.31], [6.22, 1.2, 14.85], [4.15, 4.79, 14.85], [2.07, 1.2, 14.85], [-0.0, 4.79, 14.85], [2.07, 5.99, 15.69], [4.15, 2.4, 15.69], [-2.07, 5.99, 15.69], [-0.0, 2.4, 15.69], [2.07, 5.99, 18.23], [4.15, 2.4, 18.23], [-2.07, 5.99, 18.23], [-0.0, 2.4, 18.23], [6.22, 1.2, 19.07], [4.15, 4.79, 19.07], [2.07, 1.2, 19.07], [-0.0, 4.79, 19.07], [6.22, 1.2, 21.62], [4.15, 4.79, 21.62], [2.07, 1.2, 21.62], [-0.0, 4.79, 21.62], [2.07, 5.99, 22.45], [4.15, 2.4, 22.45], [-2.07, 5.99, 22.45], [-0.0, 2.4, 22.45], [2.08, 5.98, 24.97], [4.18, 2.4, 25.01], [-2.06, 5.96, 25.02], [-0.0, 2.4, 25.02], [6.24, 1.16, 25.82], [4.13, 4.8, 25.83], [2.09, 1.19, 25.71], [0.04, 4.8, 25.82], [6.26, 0.97, 28.37], [4.0, 4.88, 28.38], [2.11, 1.18, 28.3], [0.22, 4.88, 28.37], [4.29, 2.44, 28.79], [-2.04, 5.85, 28.78], [-0.07, 2.44, 28.78], [4.19, 2.39, 57.98], [4.19, 4.78, 57.61], [2.12, 3.59, 55.49], [4.19, 2.39, 53.51], [4.19, 4.78, 52.77], [4.19, 2.39, 50.91], [4.19, 4.78, 50.17], [2.12, 3.58, 48.18], [4.19, 2.39, 46.2], [4.19, 4.78, 45.46], [4.19, 2.39, 43.6], [4.19, 4.78, 42.86], [2.12, 3.58, 40.88], [4.19, 2.39, 38.89], [4.19, 4.78, 38.16], [4.19, 2.39, 36.29], [4.19, 4.78, 35.57], [2.11, 3.59, 33.57], [4.2, 2.4, 31.57], [4.09, 4.84, 30.88], [-2.03, 5.98, 57.98], [2.12, 1.19, 57.61], [-4.11, 7.18, 55.49], [-2.03, 5.98, 53.51], [2.12, 1.19, 52.77], [-2.03, 5.98, 50.91], [2.12, 1.19, 50.17], [-4.11, 7.18, 48.18], [-2.03, 5.98, 46.2], [2.12, 1.19, 45.46], [-2.03, 5.98, 43.6], [2.12, 1.19, 42.86], [-4.11, 7.18, 40.88], [-2.03, 5.98, 38.89], [2.12, 1.19, 38.16], [-2.03, 5.98, 36.29], [2.12, 1.19, 35.57], [-4.11, 7.18, 33.57], [-2.04, 5.97, 31.57], [2.11, 1.19, 30.97], [0.04, 2.39, 57.98], [0.04, 4.78, 57.61], [-2.03, 3.59, 55.49], [0.04, 2.39, 53.51], [0.04, 4.78, 52.77], [0.04, 2.39, 50.91], [0.04, 4.78, 50.17], [-2.03, 3.58, 48.18], [0.04, 2.39, 46.2], [0.04, 4.78, 45.46], [0.04, 2.39, 43.6], [0.04, 4.78, 42.86], [-2.03, 3.58, 40.88], [0.04, 2.39, 38.89], [0.04, 4.78, 38.16], [0.04, 2.39, 36.29], [0.04, 4.78, 35.57], [-2.04, 3.59, 33.54], [0.03, 2.4, 31.57], [0.13, 4.84, 30.87], [2.12, 5.98, 57.98], [6.27, 1.19, 57.61], [0.04, 7.18, 55.49], [2.12, 5.98, 53.51], [6.27, 1.19, 52.77], [2.12, 5.98, 50.91], [6.27, 1.19, 50.17], [0.04, 7.18, 48.18], [2.12, 5.98, 46.2], [6.27, 1.19, 45.46], [2.12, 5.98, 43.6], [6.27, 1.19, 42.86], [0.04, 7.18, 40.88], [2.12, 5.98, 38.89], [6.27, 1.19, 38.16], [2.12, 5.98, 36.29], [6.27, 1.19, 35.57], [0.04, 7.18, 33.57], [2.11, 5.98, 31.7], [6.26, 1.08, 30.87]], "relaxed_positions_A": [[-0.06, 2.4, 6.82], [6.32, 1.29, 8.12], [4.14, 4.8, 7.75], [1.91, 1.29, 8.12], [-0.01, 4.65, 8.12], [2.19, 5.94, 8.78], [4.1, 2.54, 8.78], [-2.22, 5.96, 8.79], [-0.03, 2.43, 9.52], [2.07, 5.99, 11.39], [4.15, 2.39, 11.39], [-2.07, 5.99, 11.4], [0.0, 2.39, 11.9], [6.22, 1.2, 12.31], [4.15, 4.79, 12.31], [2.07, 1.2, 12.31], [0.0, 4.79, 12.31], [6.22, 1.2, 14.85], [4.15, 4.79, 14.85], [2.07, 1.2, 14.85], [0.0, 4.79, 14.85], [2.07, 5.99, 15.69], [4.15, 2.4, 15.69], [-2.07, 5.99, 15.69], [0.0, 2.4, 15.69], [2.07, 5.99, 18.23], [4.15, 2.4, 18.23], [-2.07, 5.99, 18.23], [0.0, 2.4, 18.23], [6.22, 1.2, 19.07], [4.15, 4.79, 19.07], [2.07, 1.2, 19.07], [0.0, 4.79, 19.07], [6.22, 1.2, 21.62], [4.15, 4.79, 21.62], [2.07, 1.2, 21.62], [0.0, 4.79, 21.62], [2.07, 5.99, 22.45], [4.15, 2.4, 22.45], [-2.07, 5.99, 22.45], [0.0, 2.4, 22.45], [2.08, 5.99, 24.96], [4.18, 2.41, 25.0], [-2.07, 5.96, 25.0], [-0.01, 2.4, 25.0], [6.23, 1.17, 25.84], [4.12, 4.81, 25.84], [2.09, 1.2, 25.72], [0.03, 4.81, 25.84], [6.27, 0.97, 28.37], [4.0, 4.88, 28.38], [2.12, 1.18, 28.28], [0.23, 4.88, 28.37], [4.29, 2.44, 28.8], [-2.03, 5.86, 28.8], [-0.05, 2.44, 28.8], [4.18, 2.39, 58.01], [4.18, 4.78, 57.65], [2.1, 3.59, 55.53], [4.18, 2.39, 53.54], [4.18, 4.79, 52.81], [4.18, 2.39, 50.94], [4.18, 4.79, 50.21], [2.1, 3.59, 48.22], [4.18, 2.39, 46.23], [4.18, 4.79, 45.5], [4.18, 2.39, 43.63], [4.18, 4.79, 42.9], [2.1, 3.59, 40.91], [4.18, 2.39, 38.92], [4.18, 4.79, 38.19], [4.18, 2.39, 36.32], [4.18, 4.79, 35.6], [2.11, 3.59, 33.61], [4.2, 2.39, 31.58], [4.09, 4.84, 30.91], [-2.05, 5.98, 58.01], [2.1, 1.19, 57.65], [-4.12, 7.18, 55.53], [-2.04, 5.98, 53.54], [2.1, 1.19, 52.81], [-2.04, 5.98, 50.94], [2.1, 1.19, 50.21], [-4.12, 7.18, 48.22], [-2.04, 5.98, 46.23], [2.1, 1.19, 45.5], [-2.04, 5.98, 43.63], [2.1, 1.19, 42.9], [-4.12, 7.18, 40.91], [-2.04, 5.98, 38.92], [2.1, 1.19, 38.19], [-2.04, 5.98, 36.32], [2.1, 1.19, 35.6], [-4.12, 7.18, 33.61], [-2.04, 5.96, 31.58], [2.11, 1.19, 31.04], [0.03, 2.39, 58.01], [0.03, 4.78, 57.65], [-2.05, 3.59, 55.53], [0.03, 2.39, 53.54], [0.03, 4.79, 52.81], [0.03, 2.39, 50.94], [0.03, 4.79, 50.21], [-2.04, 3.59, 48.22], [0.03, 2.39, 46.23], [0.03, 4.79, 45.5], [0.03, 2.39, 43.63], [0.03, 4.79, 42.9], [-2.04, 3.59, 40.91], [0.03, 2.39, 38.92], [0.03, 4.79, 38.19], [0.03, 2.39, 36.32], [0.02, 4.79, 35.6], [-2.04, 3.59, 33.6], [0.02, 2.4, 31.57], [0.13, 4.84, 30.91], [2.1, 5.98, 58.01], [6.25, 1.19, 57.65], [0.03, 7.18, 55.53], [2.1, 5.98, 53.54], [6.25, 1.19, 52.81], [2.1, 5.98, 50.94], [6.25, 1.19, 50.21], [0.03, 7.18, 48.22], [2.1, 5.98, 46.23], [6.25, 1.19, 45.5], [2.1, 5.98, 43.63], [6.25, 1.19, 42.9], [0.03, 7.18, 40.91], [2.1, 5.98, 38.92], [6.25, 1.19, 38.19], [2.1, 5.98, 36.32], [6.25, 1.2, 35.6], [0.04, 7.18, 33.62], [2.11, 5.98, 31.71], [6.26, 1.08, 30.91]], "largest_force_eV_per_A": 0.021}, "notes_on_the_results": {"warnings": ["Alone, the slab of CdS carries a field, by which its bare levels were moved 0.22 eV.", "CdS's bare levels, and so the dipole, are those of its partly filled plane, and may be far from a real surface's. So may the line-up, where the crystals hardly bond."]}, "run_times": ["structure search with the learned potential PET-MAD and D3 (136 atoms): 313 s on 16 vCPUs (AMD EPYC).", "r²SCAN+rVV10 potentials and edges of a bulk crystal in our DFT code, 2 runs (4 to 5 atoms): 5 s each on 16 vCPUs (AMD EPYC, Intel Xeon).", "HSE06 band edges of a bulk crystal in our DFT code, 2 runs (4 to 5 atoms): 7 to 23 s each on 16 vCPUs (AMD EPYC, Intel Xeon).", "r²SCAN+rVV10 relaxation of a slab in our DFT code, 5 runs (56 to 136 atoms): 40 to 813 s each on 16 vCPUs (Intel Xeon).", "r²SCAN+rVV10 single point of a slab in our DFT code, 5 runs (56 to 136 atoms): 65 to 533 s each on 16 vCPUs (AMD EPYC, Intel Xeon)."]}